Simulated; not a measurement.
{"formula": "Sc2Au4Zn5", "space_group": "Fmmm", "property": "plasma frequency and Fermi velocity", "method": {"name": "r²SCAN", "program": "The DFT code and BoltzTraP2 26.3.1", "known_error": "In our tests on 28 metals, its plasma frequencies missed the measured ones by 13% in the median and were mostly too high, most of all in the magnets Fe and FeSn, at 1.7 and 2.6 times the measured."}, "notes": ["BoltzTraP2 interpolated the bands from 1240 irreducible k-points. The sums over the Fermi surface are at 300 K, without spin–orbit coupling. The plasma frequency is Drude's, unscreened. All electrons are taken to have one mean free path λ, which isn't calculated. Correlations that make electrons heavier are left out."], "values": {"plasma_frequency_eV": 2.64, "rms_fermi_velocity_1e5_m_per_s": 4.01, "resistivity_times_mean_free_path_1e-16_ohm_m2": 30.5, "lowest_plasma_frequency_eV": 2.57, "highest_plasma_frequency_eV": 2.68, "resistivity_times_mean_free_path_along_best_axis_1e-16_ohm_m2": 28.3, "resistivity_times_mean_free_path_along_worst_axis_1e-16_ohm_m2": 34.9}, "structure": {"cell": {"a": 5.134, "b": 8.692, "c": 17.543}, "sites": [["Sc", "8i", 0, 0, 0.3866], ["Au", "16m", 0, 0.1632, 0.1298], ["Zn", "4a", 0, 0, 0], ["Zn", "8e", 0.25, 0.25, 0], ["Zn", "8f", 0.25, 0.25, 0.25]], "relaxed_in": "r²SCAN", "starting_structure": "a guess, made by putting other elements into a known structure and scaling its cell"}, "ground_state": {"method": "r²SCAN", "program": "dft", "energy_above_hull_meV_per_atom": 49, "magnetic_order": "none"}, "notes_on_the_results": {"notes": ["The plasma frequency is 2.68 eV along c, 2.67 along a and 2.57 along b, with a root mean square of 2.64. On their own k-mesh, these sums have 0.30 states per eV and atom at the Fermi level.", "The resistivity times λ is 28.3 × 10⁻¹⁶ Ω m² along a, 29.2 along b and 34.9 along c, with a harmonic mean of 30.5."]}, "run_times": {"this_property": ["r²SCAN single point with band energies, 7 runs (11 atoms, 256 k-points): from 10 s (bands at 77 k-points) to 67 s (bands at 1,240 k-points) on 16 vCPUs, summing to 3.2 min.", "BoltzTraP2, band interpolation and Boltzmann transport, 4 runs (11 atoms, 6 bands): from 4 s (77 irreducible k-points) to 11 s (1,240 irreducible k-points) on 4 vCPUs (AMD EPYC), summing to 25 s.", "Together these used 54 vCPU-minutes."]}}